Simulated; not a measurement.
{"material": "R-3m Bi₄Se₃(0001) on Fm-3m SrF₂(111)", "family": "metals on semiconductors and insulators", "design": {"substrate": "SrF2", "film": "Bi4Se3", "fit": 1}, "method": "One abrupt interface between two stoichiometric slabs in vacuum, at 0 K, with the film strained to the substrate. Indices are on the axes of each space group's standard setting. Each crystal was relaxed beforehand in r²SCAN+rVV10 in VASP. The learned potential PET-MAD ranked its faces and endings, and with D3 chose the arrangement, and but for magnetic metals and some other magnets set the film's thinning and inner displacements and each slab's far face, which DFT holds as they are. r²SCAN+rVV10 in our DFT code (PAW, 480 eV, dipole correction) relaxed up to 6 Å on each side of the interface, and the same atoms of each slab alone, for up to three pairs of endings. The values are those of the pair with the highest work of separation less the cost of its two cuts, which is the potential's less what the bare slabs gain in DFT. Band edges are those of the unstrained bulk crystals in HSE06, plus any spin–orbit shift from r²SCAN in VASP, lined up by the atoms' potentials in each slab's middle, and followed to the interface along any field there.", "check_against_measurements": {"summary": "The barriers were compared with published measurements on 249 pairs, whatever face was measured and with a pair's two barriers related by its measured gap, and were 0.45 eV off for electrons and 0.53 for holes (root mean square), with the largest misses on wide gaps. Their differences between two substrates under one metal beat predicting none, though for electrons only narrowly without the gaps of over 5 eV, but those between two metals on one substrate didn't: they were 0.44 eV off against 0.38, though 70% of those measured at 0.2 eV or more had the right sign. The works were compared with those of 62 pairs, mostly from liquid drops on ceramics or glass and then raised by 28% (the median by which the solid metals' calculated surface energies exceed their liquids' measured surface tensions), and were 0.76 J/m² too high on average, most of all on nitrides, SiC and diamond, and their differences were worse than predicting none (1.04 against 0.54 J/m²). The dipole is unchecked. Where two metals' barriers were calculated to differ by 0.65 eV or more, the measured difference was typically a third of that, so a ranking of metals is the calculation's, and may not hold in real contacts. The 25 electron barriers that were calculated at 0.6 eV or less, with 1.5 eV or more for holes, were 0.5 eV too low on average. About a fifth of the library was added after this comparison: most of its magnets, ordered alloys and semimetals, every crystal of over 24 atoms, and those with Pr, Nd or a noble gas. Eleven electron barriers with those metals, seven of them Cr's, were then 0.77 eV off, or 0.43 without Cr on BN, which was 2.2 eV too low. Three more were stopped unfinished.", "properties": {"electron barrier": {"bar": "missed, with an error in a change of substrate of 0.63 eV, against a bar of 0.40 and 1.31 for predicting no change", "least_change_taken_as_resolved": "0.65 eV"}, "hole barrier": {"bar": "missed, with an error in a change of substrate of 0.80 eV, against a bar of 0.40 and 1.71 for predicting no change", "least_change_taken_as_resolved": "0.8 eV"}}, "failed": {"a barrier's change between two metals on one substrate": "an error of 0.44 eV, against a bar of 0.40 and 0.38 for predicting no change", "work of separation": "an error in a change of 1.04 J/m², against a bar of 0.45 and 0.54 for predicting no change"}}, "known_limit": "Against measurements of liquid metals on crystals with a gap, this method's works of separation did worse than predicting no change. They are those of ideal, clean faces, and can be many times the measured ones, above all on diamond, SiC and nitrides. Our DFT code often warns that a k-mesh, which is shifted off Γ, lacks the crystal's symmetry. For 107 bulk crystals with that warning, the HSE06 gaps were within 0.1 eV of VASP's. Its effect on the slabs is untested.", "warnings": ["Nothing tests how far the two crystals would react in time, or whether this interface could be grown. Other faces, endings or oxygen contents can give very different values."], "caution": "Some of these results are doubtful; see the notes after them.", "substrate": {"formula": "SrF2", "space_group": "Fm-3m", "lattice_lengths_A": [5.774, 5.774, 5.774], "face": "(111)", "cells_in_the_ending": 1, "outer_planes_before_relaxing": "F, Sr at 0.8 Å, F at 1.7 Å", "on_the_relaxed_bare_face": "each element's outermost atom lies at a depth of 0.0 Å for F and 0.8 Å for Sr", "hse06_gap_eV": 9.07, "r2scan_rvv10_gap_without_spin_orbit_coupling_eV": 7.5, "spin_orbit_coupling_included": true, "bare_ionisation_energy_eV": 9.41, "bare_electron_affinity_eV": 0.34}, "film": {"formula": "Bi4Se3", "space_group": "R-3m", "lattice_lengths_A": [4.275, 4.275, 40.73], "face": "(0001)", "cells_in_the_ending": 1, "outer_planes_before_relaxing": "Se, Bi at 1.5 Å", "on_the_relaxed_bare_face": "each element's outermost atom lies at a depth of 0.0 Å for Se and 1.6 Å for Bi", "note": "The lattice lengths are the unstrained crystal's, and the bare levels the strained film's.", "bare_work_function_eV": 4.38}, "fit": "1 cell of Bi₄Se₃(0001) on 1 of SrF₂(111), with [11-20] along [10-1], in 14.4 Å² and 25 atoms; the film is strained by −4.5% and −4.5% in the plane and +7.5% along its normal", "values": {"electron_barrier_eV": 4.16, "hole_barrier_eV": 4.91, "work_of_separation_J_per_m2": 0.28, "shortest_distance_across_A": 3.48, "interface_dipole_eV": -0.11}, "standard_errors": {}, "definitions": {"electron_barrier_eV": "The substrate's conduction edge less the Fermi level.", "hole_barrier_eV": "The Fermi level less the substrate's valence edge.", "work_of_separation_J_per_m2": "The energy to part the interface into two relaxed slabs, with the film still strained.", "shortest_distance_across_A": "The shortest distance between an atom of the substrate and one of the film.", "interface_dipole_eV": "How far joining raises the film's levels against the substrate's, from where a common vacuum level puts them."}, "search": ["the learned potential PET-MAD, with D3's dispersion, relaxed 32 placings of 2 pairs of endings, and has a work of separation of 0.30 J/m² for this one", "SrF₂ ends, before relaxing and in one cell of its face, in F, Sr at 0.8 Å, F at 1.7 Å", "Bi₄Se₃ ends, before relaxing and in one cell of its face, in Se, Bi at 1.5 Å"], "other_endings": ["in the same DFT with Bi₄Se₃ ending in Bi, Bi at 1.7 Å, which ranks 0.02 J/m² behind: electron barrier 3.68 eV, hole barrier 5.39 eV, dipole −0.09 eV and work of separation 0.25 J/m², with a bare work function of 3.93 eV for Bi₄Se₃ and Bi–F nearest across (its joined cell's furthest atom, of Bi, moved 0.12 Å)"], "bonding": "shortest distance across 3.48 Å (Se–Sr, the film's atom first); contacts within 1.17 times their covalent radii and 0.7 Å of both atoms' shortest: Se–Sr 6.9 per nm² at 3.48 Å", "structure": {"cell_A": [[4.083, 0.0, 0.0], [-2.041, 3.536, 0.0], [0.0, 0.0, 46.08]], "symbols": "F Sr F F Sr F F Sr F F Sr F F Sr F F Sr F Bi Bi Se Bi Se Bi Se", "substrate_atoms": 18, "positions_from_the_learned_potential_A": [[0.0, 0.0, 6.7], [2.04, 1.18, 7.52], [0.0, 2.36, 8.36], [2.04, 1.18, 9.99], [-0.0, 2.36, 10.83], [0.0, 0.0, 11.67], [0.0, 2.36, 13.34], [0.0, 0.0, 14.17], [2.04, 1.18, 15.0], [0.0, 0.0, 16.67], [2.04, 1.18, 17.5], [0.0, 2.36, 18.34], [2.04, 1.18, 20.0], [-0.0, 2.36, 20.85], [2.04, 3.53, 21.68], [0.0, 2.35, 23.33], [2.04, 3.52, 24.16], [2.05, 1.17, 24.98], [-2.02, 3.53, 39.38], [0.02, 2.35, 37.53], [2.07, 1.17, 34.7], [-2.01, 3.53, 33.1], [0.03, 2.35, 31.19], [2.07, 1.17, 29.2], [-2.01, 3.53, 27.65]], "relaxed_positions_A": [[0.0, 0.0, 6.7], [2.04, 1.18, 7.52], [0.0, 2.36, 8.36], [2.04, 1.18, 9.99], [-0.0, 2.36, 10.83], [0.0, 0.0, 11.67], [0.0, 2.36, 13.34], [0.0, 0.0, 14.17], [2.04, 1.18, 15.0], [0.0, 0.0, 16.67], [2.04, 1.18, 17.5], [0.0, 2.36, 18.34], [2.04, 1.18, 20.0], [0.0, 2.36, 20.84], [2.04, 3.53, 21.68], [0.0, 2.35, 23.32], [2.04, 3.53, 24.16], [2.04, 1.17, 24.98], [-2.02, 3.53, 39.37], [0.03, 2.35, 37.52], [2.07, 1.17, 34.69], [-2.01, 3.53, 33.09], [0.03, 2.35, 31.16], [2.07, 1.17, 29.19], [-2.02, 3.53, 27.64]], "largest_force_eV_per_A": 0.013}, "notes_on_the_results": {"warnings": ["Bi₄Se₃ has few states at its Fermi level, which its faces, strain or doping can therefore move, and it's calculated without spin–orbit coupling."]}, "run_times": ["structure search with the learned potential PET-MAD and D3 (25 atoms): 95 s on 16 vCPUs (AMD EPYC).", "r²SCAN+rVV10 potentials and edges of a bulk crystal in our DFT code (3 atoms): 8 s on 16 vCPUs (Intel Xeon).", "HSE06 band edges of a bulk crystal in our DFT code (3 atoms): 9 s on 16 vCPUs (Intel Xeon).", "r²SCAN+rVV10 relaxation of a slab in our DFT code, 5 runs (7 to 25 atoms): 14 to 120 s each on 16 vCPUs (AMD EPYC, Intel Xeon).", "r²SCAN+rVV10 single point of a slab in our DFT code, 5 runs (7 to 25 atoms): 27 to 178 s each on 16 vCPUs (AMD EPYC)."]}